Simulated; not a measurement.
{"material": "amorphous Si₈₁Al₁₉ oxide", "family": "silicate, aluminate and oxynitride glasses", "design": {"Al": 19, "Mg": 0, "Sr": 0, "La": 0, "Y": 0, "Sc": 0, "Ta": 0, "Ti": 0, "nitrogen": 0}, "nominal_atomic_percent": {"Si": 27.88, "Al": 6.54, "O": 65.58}, "method": "One small cell of this glass, which a learned potential quenched from the melt. r²SCAN in the DFT code relaxed the atoms without spin, in a cell whose volume the potential had set, and HSE06 was run on the result. A gap lies between a cell's highest filled and lowest empty levels at Γ, so tail and defect states count. The formation energy is from the elements' crystals and O₂ and N₂ molecules, with no correction. The quench is many orders of magnitude faster than any real melt's, and the glass has no hydrogen or pores, so a deposited film may be denser or lighter. This composition may crystallise or unmix when it is really melted.", "check_against_measurements": "None of these values has been checked against measurements.", "atoms_in_the_cell": {"Al": 6, "O": 53, "Si": 22}, "shows_crystalline_order": false, "formation_energy_ev_per_atom": -2.911, "r2scan_gap_ev": 4.161, "hse06_gap_ev": 5.279, "relaxation": {"converged": true, "steps": 5, "energy_change_ev": -0.126, "largest_force_left_ev_per_angstrom": 0.039}, "structure_from_the_learned_potential": {"cubic_cell_side_angstrom": 10.618, "positions_angstrom": {"Al": [[9.252, 7.858, 6.524], [6.712, 8.044, 8.22], [4.707, 9.666, 0.923], [6.418, 0.985, 3.729], [9.719, 5.358, 5.403], [5.949, 2.821, 0.776]], "O": [[9.955, 4.983, 1.698], [0.883, 2.901, 8.181], [9.459, 1.644, 6.882], [2.812, 6.629, 3.275], [4.527, 8.165, 2.051], [1.35, 7.691, 8.677], [6.033, 4.41, 0.144], [5.933, 9.596, 8.308], [6.26, 5.027, 5.711], [4.849, 1.8, 3.848], [4.711, 3.696, 7.419], [4.138, 2.96, 1.511], [2.256, 1.732, 3.14], [10.441, 7.084, 0.163], [9.951, 1.188, 9.461], [8.379, 6.633, 5.399], [2.293, 7.084, 6.069], [9.929, 9.142, 5.589], [0.058, 0.166, 3.532], [0.055, 4.7, 9.81], [4.535, 1.244, 8.695], [8.98, 3.84, 5.633], [6.708, 1.674, 10.295], [8.818, 0.172, 0.857], [3.873, 8.563, 4.567], [6.055, 9.857, 3.686], [2.245, 7.753, 0.722], [3.967, 0.318, 1.811], [1.737, 10.373, 5.406], [7.755, 1.497, 4.72], [6.412, 9.861, 0.847], [6.204, 6.926, 9.516], [1.05, 0.401, 7.769], [0.632, 1.137, 1.154], [1.904, 5.256, 7.974], [6.974, 2.681, 6.803], [0.441, 9.549, 10.415], [6.149, 7.464, 6.649], [6.989, 4.788, 8.313], [6.093, 7.167, 4.035], [8.428, 8.163, 7.956], [3.415, 9.904, 7.431], [10.53, 2.797, 3.09], [2.542, 3.826, 10.135], [8.29, 5.612, 10.443], [6.795, 1.643, 2.053], [0.259, 5.216, 4.132], [3.028, 1.734, 6.563], [1.209, 8.398, 3.976], [10.495, 6.477, 6.71], [1.826, 4.25, 2.074], [3.917, 9.598, 10.019], [3.771, 5.636, 1.101]], "Si": [[4.498, 10.153, 8.645], [4.142, 2.242, 7.552], [3.042, 4.186, 1.032], [7.254, 0.592, 0.768], [9.818, 5.609, 0.225], [0.345, 4.342, 2.791], [3.269, 7.032, 1.762], [8.343, 2.386, 5.924], [2.526, 7.639, 4.542], [1.402, 6.673, 7.38], [10.276, 0.307, 0.156], [6.811, 5.473, 9.803], [1.011, 8.047, 10.267], [0.478, 9.687, 4.649], [1.35, 4.163, 9.042], [2.304, 0.243, 6.797], [10.574, 1.565, 8.037], [3.782, 1.633, 2.674], [6.291, 4.106, 7.055], [0.704, 1.43, 2.748], [5.22, 8.502, 3.667], [6.69, 6.588, 5.454]]}}, "structure_relaxed_by_dft": {"cubic_cell_side_angstrom": 10.618, "positions_angstrom": {"Al": [[9.241, 7.874, 6.552], [6.738, 8.032, 8.25], [4.702, 9.673, 0.912], [6.432, 0.988, 3.729], [9.692, 5.367, 5.401], [5.989, 2.824, 0.778]], "O": [[9.914, 4.981, 1.711], [0.898, 2.917, 8.169], [9.464, 1.646, 6.889], [2.79, 6.65, 3.27], [4.511, 8.176, 2.051], [1.328, 7.689, 8.671], [6.039, 4.419, 0.158], [5.958, 9.586, 8.334], [6.27, 5.027, 5.7], [4.855, 1.796, 3.867], [4.712, 3.679, 7.394], [4.136, 2.964, 1.522], [2.256, 1.732, 3.155], [10.428, 7.088, 0.181], [9.981, 1.218, 9.473], [8.366, 6.651, 5.412], [2.282, 7.115, 6.073], [9.948, 9.172, 5.648], [0.046, 0.193, 3.579], [0.089, 4.707, 9.84], [4.592, 1.203, 8.643], [8.951, 3.849, 5.663], [6.749, 1.707, 10.282], [8.808, 0.164, 0.831], [3.858, 8.568, 4.569], [6.039, 9.859, 3.678], [2.238, 7.757, 0.712], [3.983, 0.339, 1.794], [1.774, 10.361, 5.393], [7.781, 1.486, 4.724], [6.399, 9.869, 0.772], [6.208, 6.939, 9.557], [1.069, 0.421, 7.754], [0.623, 1.1, 1.178], [1.912, 5.263, 7.964], [6.946, 2.659, 6.806], [0.433, 9.55, 10.39], [6.153, 7.455, 6.68], [6.954, 4.814, 8.302], [6.076, 7.175, 4.056], [8.448, 8.134, 8.004], [3.424, 9.858, 7.431], [10.515, 2.793, 3.083], [2.568, 3.831, 10.12], [8.305, 5.583, 10.395], [6.782, 1.614, 2.041], [0.236, 5.209, 4.128], [3.083, 1.69, 6.537], [1.181, 8.406, 3.98], [10.486, 6.474, 6.705], [1.788, 4.243, 2.038], [3.892, 9.61, 10.014], [3.742, 5.644, 1.098]], "Si": [[4.513, 10.106, 8.636], [4.219, 2.198, 7.5], [3.039, 4.183, 1.031], [7.246, 0.591, 0.73], [9.813, 5.604, 0.23], [0.318, 4.337, 2.784], [3.254, 7.04, 1.76], [8.335, 2.38, 5.941], [2.504, 7.66, 4.539], [1.386, 6.676, 7.372], [10.27, 0.303, 0.152], [6.806, 5.478, 9.804], [0.988, 8.042, 10.263], [0.472, 9.697, 4.673], [1.365, 4.18, 9.048], [2.327, 0.214, 6.791], [10.592, 1.576, 8.037], [3.792, 1.628, 2.685], [6.296, 4.116, 7.041], [0.704, 1.429, 2.76], [5.212, 8.505, 3.678], [6.677, 6.599, 5.473]]}}, "run_times": ["a learned potential's quench at 7 K/ps in LAMMPS, 4 melts to a run, 4 runs (398 to 401 atoms): 3,487 to 4,278 s each on 4 vCPUs (AMD EPYC).", "a learned potential's quench of 6 small cells in LAMMPS (81 atoms): 221 s on 4 vCPUs (AMD EPYC).", "r²SCAN relaxation, 6 runs (79 to 81 atoms): 23 to 56 s each on 16 vCPUs (Intel Xeon).", "r²SCAN single point, 6 runs (79 to 81 atoms): 6 to 12 s each on 16 vCPUs (Intel Xeon).", "HSE06 single point, 6 runs (79 to 81 atoms): 12 to 32 s each on 16 vCPUs (AMD EPYC, Intel Xeon)."]}